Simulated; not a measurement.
{"material": "P4/nmm SrHCl(001) on C2/c V₂Se₉(110)", "family": "junctions of semiconductors and insulators", "design": {"substrate": "V2Se9", "film": "SrHCl", "fit": 1}, "method": "One abrupt interface between two stoichiometric slabs in vacuum, at 0 K, with the film strained to the substrate. Indices are on the axes of each space group's standard setting. Each crystal was relaxed beforehand in r²SCAN+rVV10 in VASP. The learned potential PET-MAD ranked its faces and endings, and with D3 chose the arrangement, and but for magnetic metals and some other magnets set the film's thinning and inner displacements and each slab's far face, which DFT holds as they are. r²SCAN+rVV10 in our DFT code (PAW, 480 eV, dipole correction) relaxed up to 6 Å on each side of the interface, and the same atoms of each slab alone, for up to three pairs of endings. The values are those of the pair with the highest work of separation less the cost of its two cuts, which is the potential's less what the bare slabs gain in DFT. Band edges are those of the unstrained bulk crystals in HSE06, plus any spin–orbit shift from r²SCAN in VASP, lined up by the atoms' potentials in each slab's middle, and followed to the interface along any field there.", "check_against_measurements": {"summary": "The valence offsets were compared with published measurements on 103 pairs, whatever face was measured, and the conduction offsets on 40, many of them derived from measured gaps. They were 0.91 and 0.93 eV off (root mean square). Half of the valence offsets were within 0.38 eV, but 19 missed by over 1 eV, and the worst by 3.9 eV. Sorted afterwards, those with a face that is said to be made neutral by a partly filled plane, or with a warning of a field, did no better than predicting no change, and those with a gap of over 6 eV were about 1.2 eV off. The work and the dipole are unchecked. About a fifth of the library was added after this comparison: most of its magnets, ordered alloys and semimetals, every crystal of over 24 atoms, and those with Pr, Nd or a noble gas.", "properties": {"valence offset": {"bar": "missed, with a mean error in a change of 0.92 eV, against a bar of 0.35 and 1.76 for predicting no change", "least_change_taken_as_resolved": "0.95 eV"}, "conduction offset": {"bar": "missed, with a mean error in a change of 0.70 eV, against a bar of 0.35 and 1.42 for predicting no change", "least_change_taken_as_resolved": "0.95 eV"}}}, "warnings": ["Nothing tests how far the two crystals would react in time, or whether this interface could be grown. Other faces, endings or oxygen contents can give very different values."], "caution": "Some of these results are doubtful; see the notes after them.", "substrate": {"formula": "V2Se9", "space_group": "C2/c", "lattice_lengths_A": [10.542, 12.554, 8.15], "face": "(110)", "cells_in_the_ending": 1, "outer_planes_before_relaxing": "Se, Se at 0.7 Å, VSe at 1.1 Å, Se₄ at 2.4 Å (the cut goes through a plane of Se₂, and leaves it partly filled, with Se)", "on_the_relaxed_bare_face": "each element's outermost atom lies at a depth of 0.0 Å for Se and 1.7 Å for V", "hse06_gap_eV": 1.53, "r2scan_rvv10_gap_without_spin_orbit_coupling_eV": 0.8, "spin_orbit_coupling_included": true, "bare_ionisation_energy_eV": 5.75, "bare_electron_affinity_eV": 4.22}, "film": {"formula": "SrHCl", "space_group": "P4/nmm", "lattice_lengths_A": [4.085, 4.085, 6.942], "face": "(001)", "cells_in_the_ending": 1, "outer_planes_before_relaxing": "Cl, Sr at 1.0 Å, H₂ at 2.4 Å", "on_the_relaxed_bare_face": "each element's outermost atom lies at a depth of 0.0 Å for Cl, 1.1 Å for Sr and 2.5 Å for H", "note": "The lattice lengths are the unstrained crystal's, and the bare levels the strained film's.", "hse06_gap_eV": 5.04, "r2scan_rvv10_gap_without_spin_orbit_coupling_eV": 4.34, "spin_orbit_coupling_included": true, "bare_ionisation_energy_eV": 6.92, "bare_electron_affinity_eV": 1.88}, "fit": "4 cells of SrHCl(001) on 1 of V₂Se₉(110), with [010] along [001], in 66.6 Å² and 138 atoms; the film is strained by +3.4% and −3.4% in the plane and +0.4% along its normal", "values": {"valence_offset_eV": -0.95, "conduction_offset_eV": 2.56, "work_of_separation_J_per_m2": 0.21, "shortest_distance_across_A": 3.18, "interface_dipole_eV": 0.22, "alignment": "straddling (type I), with the lower conduction edge in V₂Se₉ and the higher valence edge in V₂Se₉"}, "standard_errors": {}, "definitions": {"valence_offset_eV": "The film's valence edge less the substrate's.", "conduction_offset_eV": "The film's conduction edge less the substrate's.", "work_of_separation_J_per_m2": "The energy to part the interface into two relaxed slabs, with the film still strained.", "shortest_distance_across_A": "The shortest distance between an atom of the substrate and one of the film.", "interface_dipole_eV": "How far joining raises the film's levels against the substrate's, from where a common vacuum level puts them."}, "search": ["the learned potential PET-MAD, with D3's dispersion, relaxed 32 placings, and has a work of separation of 0.31 J/m² for this one", "V₂Se₉ ends, before relaxing and in one cell of its face, in Se, Se at 0.7 Å, VSe at 1.1 Å, Se₄ at 2.4 Å (the cut goes through a plane of Se₂, and leaves it partly filled, with Se)", "SrHCl ends, before relaxing and in one cell of its face, in Cl, Sr at 1.0 Å, H₂ at 2.4 Å"], "other_endings": [], "bonding": "shortest distance across 3.18 Å (Cl–Se, the film's atom first); contacts within 1.17 times their covalent radii and 0.7 Å of both atoms' shortest: Sr–Se 3.0 per nm² at 3.27–3.61 Å", "structure": {"cell_A": [[8.15, 0.0, 0.0], [-0.555, 8.178, 0.0], [0.0, 0.0, 60.48]], "symbols": "Se Se V Se Se Se Se Se V Se Se Se Se V Se Se Se Se Se V Se Se Se Se V Se Se Se Se Se V Se Se Se Se V Se Se Se Se Se V Se Se Se Se V Se Se Se Se Se V Se Se Se Se V Se Se Se Se Se V Se Se Cl Sr H H Sr Cl Cl Sr H H Sr Cl Cl Sr H H Sr Cl Cl Sr H H Sr Cl Cl Sr H H Sr Cl Cl Sr H H Sr Cl Cl Sr H H Sr Cl Cl Sr H H Sr Cl Cl Sr H H Sr Cl Cl Sr H H Sr Cl Cl Sr H H Sr Cl Cl Sr H H Sr Cl", "substrate_atoms": 66, "positions_from_the_learned_potential_A": [[5.01, 5.8, 7.89], [3.11, 3.16, 8.74], [5.43, 4.1, 9.56], [7.03, 5.81, 9.0], [1.71, 4.21, 10.31], [5.54, 1.68, 9.89], [2.64, 7.87, 10.47], [1.18, 0.81, 10.45], [3.16, 2.19, 11.08], [7.37, 3.02, 10.7], [4.41, 4.62, 11.51], [0.35, 6.11, 12.57], [6.15, 7.09, 12.58], [2.14, 0.2, 12.69], [4.25, 1.51, 13.23], [2.25, 2.63, 13.38], [7.84, 0.73, 13.53], [2.79, 6.32, 13.54], [6.31, 4.3, 14.7], [7.31, 6.61, 14.81], [1.61, 7.54, 15.17], [0.14, 4.53, 15.85], [5.24, 7.46, 15.95], [3.77, 4.44, 16.63], [6.21, 5.37, 17.0], [7.22, 7.68, 17.1], [2.58, 5.66, 18.27], [6.24, 3.07, 18.27], [3.7, 1.15, 18.47], [1.72, 2.32, 18.49], [3.79, 3.6, 19.12], [7.42, 4.9, 19.18], [5.0, 5.89, 19.23], [0.93, 7.55, 20.62], [7.21, 0.36, 20.67], [2.69, 1.66, 20.73], [4.77, 2.94, 21.36], [2.79, 4.11, 21.38], [0.25, 2.19, 21.58], [3.35, 7.78, 21.59], [6.86, 5.75, 22.75], [-0.28, 8.07, 22.85], [2.72, 0.82, 23.22], [0.69, 5.98, 23.9], [6.35, 0.74, 24.0], [4.32, 5.9, 24.68], [6.77, 6.83, 25.04], [0.18, 0.96, 25.15], [3.15, 7.2, 26.23], [6.76, 4.54, 26.33], [4.14, 2.68, 26.5], [2.16, 3.86, 26.65], [4.31, 5.11, 27.14], [-0.24, 6.34, 27.29], [5.56, 7.36, 27.25], [1.83, 0.78, 28.23], [7.0, 2.27, 29.71], [3.24, 3.18, 28.79], [5.23, 4.55, 29.43], [3.22, 5.67, 29.3], [0.97, 3.59, 30.23], [4.76, 1.06, 29.65], [7.16, 7.48, 31.04], [1.0, 1.14, 30.3], [3.16, 2.23, 31.06], [1.3, 7.32, 31.45], [2.45, 3.25, 52.59], [4.35, 5.29, 51.46], [2.31, 5.29, 50.06], [4.48, 3.24, 50.06], [2.44, 3.24, 48.66], [4.35, 5.28, 47.6], [2.45, 3.24, 45.55], [4.35, 5.28, 44.5], [2.31, 5.28, 43.09], [4.49, 3.24, 43.09], [2.45, 3.24, 41.68], [4.35, 5.28, 40.63], [2.45, 3.24, 38.58], [4.34, 5.3, 37.48], [2.33, 5.3, 36.11], [4.46, 3.25, 36.15], [2.46, 3.27, 34.7], [4.36, 5.25, 33.56], [6.52, 3.25, 52.59], [0.27, 5.29, 51.46], [6.38, 5.29, 50.06], [0.41, 3.24, 50.06], [6.52, 3.24, 48.66], [0.27, 5.28, 47.6], [6.52, 3.24, 45.55], [0.27, 5.28, 44.5], [6.38, 5.28, 43.09], [0.41, 3.24, 43.09], [6.53, 3.24, 41.68], [0.27, 5.28, 40.63], [6.52, 3.24, 38.58], [0.27, 5.3, 37.45], [6.36, 5.31, 36.14], [0.42, 3.25, 36.21], [6.51, 3.24, 34.81], [0.25, 5.16, 33.83], [2.17, 7.34, 52.59], [4.62, 1.2, 51.46], [2.58, 1.2, 50.06], [4.21, 7.33, 50.06], [2.17, 7.33, 48.66], [4.63, 1.19, 47.6], [2.17, 7.33, 45.55], [4.63, 1.19, 44.5], [2.59, 1.2, 43.09], [4.21, 7.32, 43.09], [2.17, 7.33, 41.68], [4.63, 1.19, 40.63], [2.17, 7.33, 38.58], [4.63, 1.17, 37.45], [2.6, 1.18, 36.1], [4.21, 7.3, 36.09], [2.14, 7.33, 34.62], [4.72, 1.15, 33.79], [6.24, 7.34, 52.59], [0.55, 1.2, 51.46], [6.66, 1.2, 50.06], [0.13, 7.33, 50.06], [6.24, 7.33, 48.66], [0.55, 1.19, 47.6], [6.25, 7.33, 45.55], [0.55, 1.19, 44.5], [6.66, 1.2, 43.09], [0.14, 7.32, 43.09], [6.25, 7.33, 41.68], [0.55, 1.19, 40.63], [6.25, 7.33, 38.58], [0.56, 1.19, 37.45], [6.67, 1.17, 36.16], [0.13, 7.34, 36.08], [6.27, 7.32, 34.58], [0.48, 1.39, 33.8]], "relaxed_positions_A": [[5.01, 5.8, 7.89], [3.11, 3.16, 8.74], [5.43, 4.1, 9.56], [7.03, 5.81, 9.0], [1.71, 4.21, 10.31], [5.54, 1.68, 9.89], [2.64, 7.87, 10.47], [1.18, 0.81, 10.45], [3.16, 2.19, 11.08], [7.37, 3.02, 10.7], [4.41, 4.62, 11.51], [0.35, 6.11, 12.57], [6.15, 7.09, 12.58], [2.14, 0.2, 12.69], [4.25, 1.51, 13.23], [2.25, 2.63, 13.38], [7.84, 0.73, 13.53], [2.79, 6.32, 13.54], [6.31, 4.3, 14.7], [7.31, 6.61, 14.81], [1.61, 7.54, 15.17], [0.14, 4.53, 15.85], [5.24, 7.46, 15.95], [3.77, 4.44, 16.63], [6.21, 5.37, 17.0], [7.22, 7.68, 17.1], [2.58, 5.66, 18.27], [6.24, 3.07, 18.27], [3.7, 1.15, 18.47], [1.72, 2.32, 18.49], [3.79, 3.6, 19.12], [7.42, 4.9, 19.18], [5.0, 5.89, 19.23], [0.93, 7.55, 20.62], [7.21, 0.36, 20.67], [2.69, 1.66, 20.73], [4.77, 2.94, 21.36], [2.79, 4.11, 21.38], [0.25, 2.19, 21.58], [3.35, 7.78, 21.59], [6.86, 5.75, 22.75], [-0.28, 8.07, 22.85], [2.72, 0.82, 23.22], [0.69, 5.98, 23.9], [6.35, 0.74, 24.0], [4.32, 5.9, 24.68], [6.77, 6.83, 25.04], [0.18, 0.96, 25.15], [3.17, 7.2, 26.26], [6.79, 4.56, 26.4], [4.23, 2.71, 26.68], [2.26, 3.91, 26.61], [4.35, 5.17, 27.19], [-0.18, 6.42, 27.23], [5.58, 7.4, 27.25], [1.85, 1.01, 28.25], [6.7, 2.17, 29.35], [3.12, 3.27, 28.91], [5.18, 4.55, 29.54], [3.24, 5.83, 29.29], [0.81, 3.93, 29.86], [4.6, 1.22, 29.78], [7.23, 7.58, 30.75], [0.78, 1.43, 30.18], [2.33, 3.02, 31.35], [1.23, 7.82, 31.55], [1.68, 3.68, 52.67], [3.58, 5.72, 51.54], [1.54, 5.72, 50.14], [3.72, 3.67, 50.14], [1.68, 3.68, 48.75], [3.58, 5.72, 47.68], [1.68, 3.67, 45.63], [3.58, 5.71, 44.58], [1.54, 5.72, 43.17], [3.72, 3.67, 43.17], [1.68, 3.67, 41.76], [3.58, 5.72, 40.71], [1.68, 3.67, 38.66], [3.58, 5.72, 37.62], [1.55, 5.72, 36.22], [3.71, 3.67, 36.23], [1.67, 3.69, 34.83], [3.62, 5.7, 33.68], [5.76, 3.68, 52.67], [-0.49, 5.72, 51.54], [5.62, 5.72, 50.14], [-0.36, 3.67, 50.14], [5.75, 3.68, 48.75], [-0.49, 5.72, 47.68], [5.76, 3.67, 45.63], [-0.49, 5.71, 44.58], [5.62, 5.72, 43.17], [-0.35, 3.67, 43.17], [5.76, 3.67, 41.76], [-0.49, 5.72, 40.71], [5.76, 3.67, 38.66], [-0.49, 5.72, 37.61], [5.61, 5.72, 36.23], [-0.35, 3.67, 36.26], [5.76, 3.67, 34.86], [-0.5, 5.64, 33.78], [1.4, 7.77, 52.67], [3.86, 1.63, 51.54], [1.82, 1.63, 50.14], [3.44, 7.76, 50.14], [1.4, 7.77, 48.75], [3.86, 1.63, 47.68], [1.41, 7.76, 45.63], [3.86, 1.63, 44.58], [1.82, 1.63, 43.17], [3.45, 7.76, 43.17], [1.41, 7.76, 41.76], [3.86, 1.63, 40.71], [1.41, 7.76, 38.66], [3.86, 1.62, 37.62], [1.82, 1.63, 36.2], [3.45, 7.76, 36.21], [1.4, 7.75, 34.82], [3.91, 1.6, 33.72], [5.48, 7.77, 52.67], [-0.22, 1.63, 51.54], [5.89, 1.63, 50.14], [-0.64, 7.76, 50.14], [5.47, 7.77, 48.75], [-0.21, 1.63, 47.68], [5.48, 7.76, 45.63], [-0.22, 1.63, 44.58], [5.89, 1.63, 43.17], [-0.63, 7.76, 43.17], [5.48, 7.76, 41.76], [-0.21, 1.63, 40.71], [5.48, 7.76, 38.66], [-0.22, 1.62, 37.62], [5.89, 1.61, 36.23], [-0.64, 7.77, 36.2], [5.49, 7.75, 34.8], [-0.3, 1.73, 33.72]], "largest_force_eV_per_A": 0.028}, "notes_on_the_results": {"warnings": ["Alone, the slab of V₂Se₉ has states deep in its gap, as a face that isn't fully reconstructed does. Its bare levels, the dipole and the work may therefore be far from a real surface's, and so may the line-up where the crystals hardly bond.", "The joined cell has next to no gap in r²SCAN, so the offsets depend on how the states there are filled.", "The joined cell has rearranged, moving an atom of Se in V₂Se₉ by 1.3 Å, and another search could end elsewhere."]}, "run_times": ["structure search with the learned potential PET-MAD and D3 (138 atoms): 276 s on 16 vCPUs (AMD EPYC).", "r²SCAN+rVV10 potentials and edges of a bulk crystal in our DFT code, 2 runs (6 to 22 atoms): 6 to 25 s each on 16 vCPUs (AMD EPYC, Intel Xeon).", "HSE06 band edges of a bulk crystal in our DFT code (22 atoms): 12 s on 60 vCPUs (AMD EPYC).", "HSE06 band edges of a bulk crystal in our DFT code (6 atoms): 14 s on 16 vCPUs (Intel Xeon).", "r²SCAN+rVV10 relaxation of a slab in our DFT code, 4 runs (66 to 138 atoms): 21 to 1,088 s each on 16 vCPUs (AMD EPYC, Intel Xeon).", "r²SCAN+rVV10 single point of a slab in our DFT code, 3 runs (66 to 138 atoms): 60 to 429 s each on 16 vCPUs (AMD EPYC, Intel Xeon)."]}